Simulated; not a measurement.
{"property": "nucleation of a metal on a surface: a small cluster, flat against heaped", "metal": "Pt", "atoms": 3, "substrate": "Ru(0001)", "series": ["Pt clusters on Ru(0001), by the number of atoms", "Clusters of 3 atoms on Ru(0001), by the metal", "Clusters of 3 Pt atoms, by the substrate"], "slab": "The slab was cut from the bulk crystal, and its lowest 32 atoms are held. Its cell has 64 atoms.", "method": "Plane-wave PAW DFT, with a dipole correction, a 3×3 k-mesh and 0.15 eV of Gaussian smearing, from which the energies are extrapolated to none. r²SCAN+rVV10 (cutoff 570 eV) chose the structures. RPBE (420 eV) and PBEsol (420 eV) relaxed those again wherever they give a value, with no wider search. Each of these has its own lattice constant, with r²SCAN+rVV10's c/a. In the DFT code each final energy had a search for lower electronic states with collinear spins, which doesn't try every magnetic order. There is no spin–orbit, zero-point or thermal term, and no vibrations were calculated. The free atom is in each method's lowest state, which needn't be the real atom's.", "search": "The learned potentials PET-MAD-S v1.6.0 and PET-OMat-S v1.0.0 (with D3) relaxed 200 random, grown and altered starts, and any that split or came within 4.3 Å of its periodic image was dropped. r²SCAN+rVV10 at 450 eV on a 2×2 k-mesh shifted off Γ began to relax 14 of their low structures, and went on with 4, of which 2 had the full settings. A potential also chose some of the relaxations' steps, but every structure here ends on DFT's own forces (at most 0.06 eV/Å, or 0.08 in the other relaxed methods).", "definitions": "A cluster is heaped if an atom sits on top of others, or stands over 1.2 Å above one and clearly further from the slab, so an upright one counts. Any other is called flat, and can be tilted, puckered or even three-dimensional. Either may be a saddle. One under which a bond of the slab has parted counts apart, as reacted. Reactions, alloying and defects weren't searched for. But for their difference, the energies are of the lower of flat and heaped, and a positive binding is a gain.", "known_errors": "This method missed our own marks against measurements. In r²SCAN+rVV10, dimers' binding on metals had a median error of 47% (0.09 eV; always guessing the measured median gives 34%), too strong in 6 of 14, with the right sign in 10 of 11 changes over 0.1 eV. Lone atoms' binding, nearly all on metals, had a median error of 26% (0.53 eV; always guessing the measured median gives 15%), too strong in 21 of 26, with the right sign in 48 of 62 changes over 0.1 eV. Whether the flat cluster of six is the lower gave the observed wetting in 50 of 59 pairs, and wrongly said 'wets' in 9 and 'does not wet' in 0, while guessing that metals alone are wetted gets 50. No nitride, silica or passivated face was among these. A search of twice the effort from another seed, on 25 random pairs of this sort, ended over 0.1 eV lower for 8 of 129 structures and as much higher for 1 (by at most 1.2 eV, or 11% of that one's binding against free atoms). It found 6 forms that the first hadn't, and missed 3. With a denser mesh (and a metal one layer thicker) or a wider sheet, the binding per atom of 12 clusters of four against free atoms moved by at most 0.09 eV (2%). Heaped less flat moved by at most 0.11 eV (10% of its mean size), but for one case whose new search missed the lowest heap, by 2.0 eV.", "doubts": ["Some of these results are doubtful; see the notes after them."], "energies_eV": {"heaped less flat, for the whole cluster (positive if flat is lower)": {"r²SCAN+rVV10": 2.0, "RPBE": 1.57, "PBEsol": 1.96}, "binding per atom, against lone adatoms": {"r²SCAN+rVV10": 0.28, "RPBE": 0.2, "PBEsol": 0.31}, "binding of the last atom, against a lone adatom": {"r²SCAN+rVV10": 0.6, "RPBE": 0.45, "PBEsol": 0.64}, "energy per atom over the bulk metal": {"r²SCAN+rVV10": 0.25, "RPBE": -0.01, "PBEsol": 0.27}, "binding per atom, against free atoms": {"r²SCAN+rVV10": 5.86, "RPBE": 4.84, "PBEsol": 6.14}}, "agreement_on_the_sign": {"heaped less flat, for the whole cluster (positive if flat is lower)": "all 3 methods agree", "binding per atom, against lone adatoms": "all 3 methods agree"}, "structures_in_r²SCAN+rVV10": {"surface_cell_ang": [[10.79, 0.0], [5.39, 9.34]], "flat": {"shape": "a line", "raised_atoms": 0, "distances_between_neighbours_ang": [2.6, 2.6], "each_atom's_nearest_in_the_slab_ang": ["Ru 2.57, Ru 2.63, Ru 2.63", "Ru 2.51, Ru 2.57, Ru 2.67", "Ru 2.51, Ru 2.57, Ru 2.67"], "heights_over_the_clean_slab's_highest_atom_but_H_ang": [2.07, 2.04, 2.04], "largest_move_of_a_slab_atom_but_H_ang": 0.1, "bader_charge_e": -0.97, "atoms'_Hirshfeld_moments_muB": [0.0, 0.0, 0.0], "moment_of_the_cell_muB": 0.0, "work_function_eV": 4.86, "binding_within_the_cluster_lifted_off_and_frozen_eV": 5.58, "binding_of_that_frozen_cluster_to_the_slab_eV": 12.01, "distance_to_its_periodic_image_ang": 5.6, "atoms_from_its_middle_ang": ["Pt 0.00 -0.04 0.02", "Pt 2.60 0.02 -0.01", "Pt -2.60 0.02 -0.01"], "nearest_slab_atoms_ang": ["Ru 2.71 1.52 -2.02", "Ru -2.70 1.52 -2.02", "Ru 0.00 1.50 -2.03", "Ru 1.35 -0.95 -2.04", "Ru -1.35 -0.95 -2.04", "Ru -4.07 -0.93 -2.02", "Ru 4.08 -0.93 -2.02"]}, "heaped": {"shape": "planar", "raised_atoms": 1, "distances_between_neighbours_ang": [2.48, 2.48, 2.79], "each_atom's_nearest_in_the_slab_ang": ["Ru 4.02", "Ru 2.50, Ru 2.53, Ru 2.57", "Ru 2.50, Ru 2.53, Ru 2.57"], "heights_over_the_clean_slab's_highest_atom_but_H_ang": [3.98, 1.96, 1.96], "largest_move_of_a_slab_atom_but_H_ang": 0.12, "bader_charge_e": -0.76, "atoms'_Hirshfeld_moments_muB": [0.0, 0.0, 0.0], "moment_of_the_cell_muB": 0.0, "work_function_eV": 5.05, "binding_within_the_cluster_lifted_off_and_frozen_eV": 6.94, "binding_of_that_frozen_cluster_to_the_slab_eV": 8.64, "distance_to_its_periodic_image_ang": 8.0, "atoms_from_its_middle_ang": ["Pt -0.18 0.11 1.35", "Pt 0.79 1.15 -0.67", "Pt -0.60 -1.26 -0.67"], "nearest_slab_atoms_ang": ["Ru 2.15 0.35 -2.61", "Ru 0.78 -2.04 -2.61", "Ru 0.70 2.81 -2.59", "Ru -2.08 -2.01 -2.59", "Ru -0.71 0.41 -2.62"]}}, "lone_adatom": {"binding_against_the_free_atom_eV": {"r²SCAN+rVV10": 5.58, "RPBE": 4.64, "PBEsol": 5.83}, "in_r²SCAN+rVV10": {"each_atom's_nearest_in_the_slab_ang": ["Ru 2.52, Ru 2.52, Ru 2.52"], "heights_over_the_clean_slab's_highest_atom_but_H_ang": [1.93], "largest_move_of_a_slab_atom_but_H_ang": 0.11, "bader_charge_e": -0.4, "atoms'_Hirshfeld_moments_muB": [0.0], "moment_of_the_cell_muB": 0.0, "work_function_eV": 4.93}}, "free_atom's_unpaired_electrons": {"r²SCAN+rVV10": 2.0, "RPBE": 2.0, "PBEsol": 2.0}, "bulk_metal_cohesive_energy_eV": {"r²SCAN+rVV10": 6.11, "RPBE": 4.83, "PBEsol": 6.41}, "clean_slab_in_r²SCAN+rVV10": {"work_function_eV": 5.15}, "other_runs": "Those of the lone adatom, the clean slab and the other references are in this pair's record of two atoms, and each smaller cluster's in its own.", "notes_on_the_results": {"doubts": ["The program questioned the state or energy of the free atom in PBEsol (fractionally_occupied_shell)."]}, "run_times": ["search for a cluster's structures on the learned potential PET-MAD-S v1.6.0 (67 atoms): 342 s on 8 vCPUs (AMD EPYC).", "search for a cluster's structures on the learned potential PET-OMat-S v1.0.0 (67 atoms): 194 s on 8 vCPUs (AMD EPYC).", "r²SCAN+rVV10 points of a first look at a cluster (first steps chosen on PET-MAD-S v1.6.0, corrected to them), in the DFT code, 8 runs (67 atoms): 68 to 123 s each on 8 vCPUs (AMD EPYC, Intel Xeon).", "r²SCAN+rVV10 points of a first look at a cluster (first steps chosen on PET-OMat-S v1.0.0, corrected to them), in the DFT code, 6 runs (67 atoms): 66 to 147 s each on 8 vCPUs (AMD EPYC, Intel Xeon).", "r²SCAN+rVV10 points that relax a cluster (first steps chosen on PET-OMat-S v1.0.0, corrected to them), in the DFT code, 2 runs (67 atoms): 118 to 263 s each on 8 vCPUs (AMD EPYC).", "r²SCAN+rVV10 points that relax a cluster (first steps chosen on PET-MAD-S v1.6.0, corrected to them), in the DFT code (67 atoms): 89 s on 8 vCPUs (AMD EPYC).", "r²SCAN+rVV10 points that relax a cluster, with the search for lower states (first steps chosen on PET-OMat-S v1.0.0, corrected to them), in the DFT code, 2 runs (67 atoms): 1,092 to 2,780 s each on 16 vCPUs (AMD EPYC, Intel Xeon).", "RPBE points that relax a cluster, with the search for lower states (first steps chosen on PET-OMat-S v1.0.0, corrected to them), in the DFT code, 2 runs (67 atoms): 565 to 773 s each on 16 vCPUs (Intel Xeon).", "PBEsol points that relax a cluster, with the search for lower states (first steps chosen on PET-OMat-S v1.0.0, corrected to them), in the DFT code, 2 runs (67 atoms): 274 to 385 s each on 16 vCPUs (AMD EPYC, Intel Xeon).", "r²SCAN+rVV10 single points of a cluster lifted off its slab, with the search for lower states, in the DFT code, 2 runs (3 atoms): 154 to 180 s each on 8 vCPUs (AMD EPYC)."]}